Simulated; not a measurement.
{"material": "Pm-3m LiTl(110) on I4₁/amd ZrSiO₄(110)", "family": "metals on semiconductors and insulators", "design": {"substrate": "ZrSiO4", "film": "LiTl", "fit": 1}, "method": "One abrupt interface between two stoichiometric slabs in vacuum, at 0 K, with the film strained to the substrate. Indices are on the axes of each space group's standard setting. Each crystal was relaxed beforehand in r²SCAN+rVV10 in VASP. The learned potential PET-MAD ranked its faces and endings, and with D3 chose the arrangement, and but for magnetic metals and some other magnets set the film's thinning and inner displacements and each slab's far face, which DFT holds as they are. r²SCAN+rVV10 in our DFT code (PAW, 480 eV, dipole correction) relaxed up to 6 Å on each side of the interface, and the same atoms of each slab alone, for up to three pairs of endings. The values are those of the pair with the highest work of separation less the cost of its two cuts, which is the potential's less what the bare slabs gain in DFT. Band edges are those of the unstrained bulk crystals in HSE06, plus any spin–orbit shift from r²SCAN in VASP, lined up by the atoms' potentials in each slab's middle, and followed to the interface along any field there.", "check_against_measurements": {"summary": "The barriers were compared with published measurements on 249 pairs, whatever face was measured and with a pair's two barriers related by its measured gap, and were 0.45 eV off for electrons and 0.53 for holes (root mean square), with the largest misses on wide gaps. Their differences between two substrates under one metal beat predicting none, though for electrons only narrowly without the gaps of over 5 eV, but those between two metals on one substrate didn't: they were 0.44 eV off against 0.38, though 70% of those measured at 0.2 eV or more had the right sign. The works were compared with those of 62 pairs, mostly from liquid drops on ceramics or glass and then raised by 28% (the median by which the solid metals' calculated surface energies exceed their liquids' measured surface tensions), and were 0.76 J/m² too high on average, most of all on nitrides, SiC and diamond, and their differences were worse than predicting none (1.04 against 0.54 J/m²). The dipole is unchecked. Where two metals' barriers were calculated to differ by 0.65 eV or more, the measured difference was typically a third of that, so a ranking of metals is the calculation's, and may not hold in real contacts. The 25 electron barriers that were calculated at 0.6 eV or less, with 1.5 eV or more for holes, were 0.5 eV too low on average. About a fifth of the library was added after this comparison: most of its magnets, ordered alloys and semimetals, every crystal of over 24 atoms, and those with Pr, Nd or a noble gas. Eleven electron barriers with those metals, seven of them Cr's, were then 0.77 eV off, or 0.43 without Cr on BN, which was 2.2 eV too low. Three more were stopped unfinished.", "properties": {"electron barrier": {"bar": "missed, with an error in a change of substrate of 0.63 eV, against a bar of 0.40 and 1.31 for predicting no change", "least_change_taken_as_resolved": "0.65 eV"}, "hole barrier": {"bar": "missed, with an error in a change of substrate of 0.80 eV, against a bar of 0.40 and 1.71 for predicting no change", "least_change_taken_as_resolved": "0.8 eV"}}, "failed": {"a barrier's change between two metals on one substrate": "an error of 0.44 eV, against a bar of 0.40 and 0.38 for predicting no change", "work of separation": "an error in a change of 1.04 J/m², against a bar of 0.45 and 0.54 for predicting no change"}}, "known_limit": "Against measurements of liquid metals on crystals with a gap, this method's works of separation did worse than predicting no change. They are those of ideal, clean faces, and can be many times the measured ones, above all on diamond, SiC and nitrides.", "warnings": ["Nothing tests how far the two crystals would react in time, or whether this interface could be grown. Other faces, endings or oxygen contents can give very different values."], "caution": "Some of these results are doubtful; see the notes after them.", "substrate": {"formula": "ZrSiO4", "space_group": "I4_1/amd", "lattice_lengths_A": [6.605, 6.605, 5.99], "face": "(110)", "cells_in_the_ending": 1, "outer_planes_before_relaxing": "O₂, ZrSi at 0.9 Å, O₂ at 1.7 Å, O₂ at 2.3 Å", "on_the_relaxed_bare_face": "each element's outermost atom lies at a depth of 0.0 Å for O, 0.8 Å for Si and 1.0 Å for Zr", "hse06_gap_eV": 6.49, "r2scan_rvv10_gap_without_spin_orbit_coupling_eV": 5.27, "spin_orbit_coupling_included": true, "bare_ionisation_energy_eV": 9.27, "bare_electron_affinity_eV": 2.78}, "film": {"formula": "LiTl", "space_group": "Pm-3m", "lattice_lengths_A": [3.43, 3.43, 3.43], "face": "(110)", "cells_in_the_ending": 1, "outer_planes_before_relaxing": "LiTl, LiTl at 2.4 Å", "on_the_relaxed_bare_face": "each element's outermost atom lies at a depth of 0.0 Å for Li and 0.1 Å for Tl", "note": "The lattice lengths are the unstrained crystal's, and the bare levels the strained film's.", "bare_work_function_eV": 3.64}, "fit": "5 cells of LiTl(110) on 3 of ZrSiO₄(110), with [1-1-1] along [001], in 83.9 Å² and 194 atoms; the film is strained by +4.1% and −3.1% in the plane and +0.7% along its normal", "values": {"electron_barrier_eV": 1.53, "hole_barrier_eV": 4.96, "work_of_separation_J_per_m2": 1.21, "shortest_distance_across_A": 1.77, "interface_dipole_eV": -0.66}, "standard_errors": {}, "definitions": {"electron_barrier_eV": "The substrate's conduction edge less the Fermi level.", "hole_barrier_eV": "The Fermi level less the substrate's valence edge.", "work_of_separation_J_per_m2": "The energy to part the interface into two relaxed slabs, with the film still strained.", "shortest_distance_across_A": "The shortest distance between an atom of the substrate and one of the film.", "interface_dipole_eV": "How far joining raises the film's levels against the substrate's, from where a common vacuum level puts them."}, "search": ["the learned potential PET-MAD, with D3's dispersion, relaxed 32 placings, and has a work of separation of 1.44 J/m² for this one", "ZrSiO₄ ends, before relaxing and in one cell of its face, in O₂, ZrSi at 0.9 Å, O₂ at 1.7 Å, O₂ at 2.3 Å", "LiTl ends, before relaxing and in one cell of its face, in LiTl, LiTl at 2.4 Å"], "other_endings": [], "bonding": "shortest distance across 1.77 Å (Li–O, the film's atom first); contacts within 1.17 times their covalent radii and 0.7 Å of both atoms' shortest: Li–O 9.5 per nm² at 1.77–1.99 Å, Li–Si 1.2 per nm² at 2.58 Å, Tl–Zr 4.8 per nm² at 3.16–3.31 Å", "structure": {"cell_A": [[3.233, 5.042, 0.0], [-13.412, 5.042, 0.0], [0.0, 0.0, 43.2]], "symbols": "O O Zr Si O O O O Zr Si O O O O Zr Si O O O O Zr Si O O O O Zr Si O O O O Zr Si O O O O Zr Si O O O O Zr Si O O O O Zr Si O O O O Zr Si O O O O Zr Si O O O O Zr Si O O O O Zr Si O O O O Zr Si O O O O Zr Si O O O O Zr Si O O O O Zr Si O O O O Zr Si O O O O Zr Si O O O O Zr Si O O O O Zr Si O O O O Zr Si O O O O Zr Si O O O O Zr Si O O Li Tl Li Tl Li Tl Li Tl Li Tl Li Tl Li Tl Li Tl Li Tl Li Tl Li Tl Li Tl Li Tl Li Tl Li Tl Li Tl Li Tl Li Tl Li Tl Li Tl Li Tl Li Tl Li Tl Li Tl Li Tl", "substrate_atoms": 144, "positions_from_the_learned_potential_A": [[-3.67, 6.14, 6.73], [-8.81, 8.98, 6.71], [-10.64, 5.04, 7.76], [-9.02, 7.56, 7.51], [-4.83, 7.28, 8.46], [-7.68, 7.86, 8.47], [-6.54, 5.46, 9.16], [-9.19, 4.63, 9.17], [-6.25, 7.56, 9.99], [-0.0, 0.0, 10.01], [-8.0, 6.4, 10.87], [-7.72, 3.68, 10.87], [-7.27, 8.72, 11.47], [-5.23, 6.41, 11.47], [-9.02, 7.56, 12.33], [-10.64, 5.04, 12.33], [-11.94, 4.6, 13.2], [-3.79, 5.48, 13.2], [-4.94, 8.0, 13.81], [-7.55, 7.12, 13.81], [-13.41, 5.04, 14.67], [-6.25, 7.56, 14.67], [-9.63, 3.89, 15.53], [-6.1, 6.2, 15.53], [-3.33, 6.2, 16.14], [-9.17, 8.93, 16.14], [-5.09, 5.04, 17.01], [-9.02, 7.56, 17.01], [-4.78, 7.12, 17.87], [-7.72, 8.0, 17.87], [-6.56, 5.48, 18.48], [-9.17, 4.6, 18.48], [-6.25, 7.56, 19.34], [-13.41, 5.04, 19.34], [-8.01, 6.4, 20.23], [-7.72, 3.69, 20.23], [-7.25, 8.71, 20.86], [-5.24, 6.42, 20.85], [-9.03, 7.56, 21.66], [-10.64, 5.04, 21.71], [-11.93, 4.58, 22.58], [-3.79, 5.5, 22.57], [-4.92, 8.03, 23.17], [-7.58, 7.13, 23.19], [-7.86, 5.06, 23.97], [-6.24, 7.58, 24.01], [-9.56, 3.87, 24.93], [-6.11, 6.24, 24.92], [-9.22, 6.14, 6.73], [-0.95, 3.94, 6.71], [0.46, 5.04, 7.76], [-1.16, 2.52, 7.51], [-10.37, 7.28, 8.46], [0.18, 2.82, 8.47], [-12.09, 5.46, 9.16], [1.9, 4.63, 9.17], [1.62, 2.52, 9.99], [-2.32, 5.04, 10.01], [-0.14, 1.36, 10.87], [-10.04, 8.72, 10.87], [0.6, 3.68, 11.47], [-10.78, 6.41, 11.47], [-1.16, 2.52, 12.33], [0.46, 5.04, 12.33], [-0.85, 4.6, 13.2], [-9.33, 5.48, 13.2], [-10.49, 8.0, 13.81], [0.31, 2.08, 13.81], [-2.32, 5.04, 14.67], [1.62, 2.52, 14.67], [1.47, 3.89, 15.53], [-11.65, 6.2, 15.53], [-8.88, 6.2, 16.14], [-1.3, 3.89, 16.14], [-10.64, 5.04, 17.01], [-1.16, 2.52, 17.01], [-10.33, 7.12, 17.87], [0.15, 2.96, 17.87], [-12.11, 5.48, 18.48], [1.93, 4.6, 18.48], [1.62, 2.52, 19.34], [-2.32, 5.04, 19.34], [-0.14, 1.35, 20.24], [-10.03, 8.72, 20.23], [0.62, 3.66, 20.86], [-10.79, 6.41, 20.86], [-1.16, 2.52, 21.67], [0.46, 5.03, 21.71], [-0.84, 4.59, 22.57], [-9.37, 5.49, 22.61], [-10.48, 7.99, 23.2], [0.27, 2.06, 23.21], [-10.18, 10.05, 23.98], [-11.81, 7.53, 24.05], [1.5, 3.84, 24.95], [-11.69, 6.15, 24.88], [-1.35, 1.09, 6.73], [-6.5, 3.94, 6.71], [-5.09, 5.04, 7.76], [-3.47, 7.56, 7.51], [-2.51, 2.24, 8.46], [-5.36, 2.82, 8.47], [-0.99, 5.46, 9.16], [-3.65, 4.63, 9.17], [-3.93, 2.52, 9.99], [-7.87, 5.04, 10.01], [-2.45, 6.4, 10.87], [-2.18, 3.68, 10.87], [-4.95, 3.68, 11.47], [-2.91, 1.36, 11.47], [-3.47, 7.56, 12.33], [-5.09, 5.04, 12.33], [-6.39, 4.6, 13.2], [1.76, 5.48, 13.2], [-2.63, 2.96, 13.81], [-5.24, 2.08, 13.81], [-7.86, 5.04, 14.67], [-3.93, 2.52, 14.67], [-4.08, 3.89, 15.53], [-0.55, 6.2, 15.53], [-1.01, 1.15, 16.14], [-6.85, 3.89, 16.14], [0.46, 5.04, 17.01], [-6.71, 2.52, 17.01], [-2.46, 2.08, 17.87], [-5.4, 2.96, 17.87], [-1.01, 5.48, 18.48], [-3.62, 4.6, 18.48], [-3.93, 2.52, 19.34], [-7.86, 5.04, 19.34], [-2.46, 6.4, 20.22], [-2.17, 3.68, 20.23], [-4.95, 3.68, 20.85], [-2.91, 1.36, 20.85], [-6.7, 2.52, 21.66], [-5.09, 5.05, 21.7], [-6.37, 4.62, 22.6], [1.74, 5.47, 22.61], [-2.6, 2.95, 23.17], [-5.28, 2.12, 23.18], [-2.31, 5.05, 23.97], [-3.94, 2.54, 24.03], [-4.01, 3.93, 24.84], [-0.62, 6.18, 24.83], [-10.42, 5.22, 36.49], [-7.42, 4.72, 36.39], [-8.11, 6.23, 33.92], [-9.73, 3.71, 34.09], [-10.43, 5.23, 31.59], [-7.42, 4.72, 31.59], [-8.35, 6.17, 29.31], [-6.8, 8.66, 29.01], [-10.6, 5.07, 25.91], [-7.64, 4.68, 27.12], [-5.8, 7.24, 36.49], [-2.8, 6.74, 36.39], [-6.72, 3.21, 33.92], [-5.11, 5.73, 34.09], [-5.81, 7.25, 31.59], [-2.8, 6.74, 31.59], [-6.88, 3.1, 29.27], [-5.23, 5.66, 28.99], [-6.07, 7.4, 26.51], [-2.95, 6.69, 26.78], [-4.41, 4.21, 36.49], [-1.41, 3.71, 36.39], [-2.1, 5.23, 33.92], [-3.72, 2.7, 34.09], [-4.42, 4.22, 31.59], [-1.41, 3.72, 31.59], [-2.32, 5.13, 29.27], [-3.93, 2.6, 28.77], [-5.12, 4.92, 25.81], [-1.66, 3.55, 26.78], [-3.02, 1.19, 36.49], [-0.02, 0.68, 36.39], [-0.71, 2.2, 33.92], [0.9, 4.72, 34.09], [-3.03, 1.2, 31.59], [-0.02, 0.69, 31.59], [-0.93, 2.16, 29.29], [0.62, 4.67, 29.0], [0.55, 5.25, 25.78], [-0.17, 0.64, 27.08], [1.6, 3.2, 36.49], [-8.81, 7.74, 36.39], [-9.5, 9.26, 33.92], [-11.12, 6.74, 34.09], [1.59, 3.21, 31.59], [-8.81, 7.75, 31.59], [-9.75, 9.11, 29.27], [-11.25, 6.6, 29.04], [1.61, 3.05, 26.67], [-8.99, 7.62, 26.73]], "relaxed_positions_A": [[-3.67, 6.14, 6.73], [-8.81, 8.98, 6.71], [-10.64, 5.04, 7.76], [-9.02, 7.56, 7.51], [-4.83, 7.28, 8.46], [-7.68, 7.86, 8.47], [-6.54, 5.46, 9.16], [-9.19, 4.63, 9.17], [-6.25, 7.56, 9.99], [-0.0, 0.0, 10.01], [-8.0, 6.4, 10.87], [-7.72, 3.68, 10.87], [-7.27, 8.72, 11.47], [-5.23, 6.41, 11.47], [-9.02, 7.56, 12.33], [-10.64, 5.04, 12.33], [-11.94, 4.6, 13.2], [-3.79, 5.48, 13.2], [-4.94, 8.0, 13.81], [-7.55, 7.12, 13.81], [-13.41, 5.04, 14.67], [-6.25, 7.56, 14.67], [-9.63, 3.89, 15.53], [-6.1, 6.2, 15.53], [-3.33, 6.2, 16.14], [-9.17, 8.93, 16.14], [-5.09, 5.04, 17.01], [-9.02, 7.56, 17.01], [-4.78, 7.12, 17.87], [-7.72, 8.0, 17.87], [-6.56, 5.48, 18.48], [-9.17, 4.6, 18.48], [-6.25, 7.56, 19.34], [-13.41, 5.04, 19.34], [-8.02, 6.41, 20.2], [-7.72, 3.68, 20.2], [-7.25, 8.72, 20.82], [-5.25, 6.41, 20.82], [-9.03, 7.56, 21.67], [-10.64, 5.04, 21.69], [-11.94, 4.57, 22.54], [-3.78, 5.51, 22.53], [-4.93, 8.02, 23.14], [-7.57, 7.13, 23.15], [-7.86, 5.06, 23.98], [-6.25, 7.59, 24.0], [-9.58, 3.9, 24.88], [-6.13, 6.24, 24.9], [-9.22, 6.14, 6.73], [-0.95, 3.94, 6.71], [0.46, 5.04, 7.76], [-1.16, 2.52, 7.51], [-10.37, 7.28, 8.46], [0.18, 2.82, 8.47], [-12.09, 5.46, 9.16], [1.9, 4.63, 9.17], [1.62, 2.52, 9.99], [-2.32, 5.04, 10.01], [-0.14, 1.36, 10.87], [-10.04, 8.72, 10.87], [0.6, 3.68, 11.47], [-10.78, 6.41, 11.47], [-1.16, 2.52, 12.33], [0.46, 5.04, 12.33], [-0.85, 4.6, 13.2], [-9.33, 5.48, 13.2], [-10.49, 8.0, 13.81], [0.31, 2.08, 13.81], [-2.32, 5.04, 14.67], [1.62, 2.52, 14.67], [1.47, 3.89, 15.53], [-11.65, 6.2, 15.53], [-8.88, 6.2, 16.14], [-1.3, 3.89, 16.14], [-10.64, 5.04, 17.01], [-1.16, 2.52, 17.01], [-10.33, 7.12, 17.87], [0.15, 2.96, 17.87], [-12.11, 5.48, 18.48], [1.93, 4.6, 18.48], [1.62, 2.52, 19.34], [-2.32, 5.04, 19.34], [-0.15, 1.36, 20.21], [-10.03, 8.71, 20.2], [0.62, 3.67, 20.82], [-10.79, 6.4, 20.82], [-1.17, 2.52, 21.69], [0.45, 5.04, 21.69], [-0.85, 4.59, 22.53], [-9.36, 5.5, 22.57], [-10.49, 7.99, 23.17], [0.28, 2.07, 23.17], [-10.19, 10.05, 23.98], [-11.8, 7.51, 24.03], [1.5, 3.82, 24.93], [-11.68, 6.11, 24.82], [-1.35, 1.09, 6.73], [-6.5, 3.94, 6.71], [-5.09, 5.04, 7.76], [-3.47, 7.56, 7.51], [-2.51, 2.24, 8.46], [-5.36, 2.82, 8.47], [-0.99, 5.46, 9.16], [-3.65, 4.63, 9.17], [-3.93, 2.52, 9.99], [-7.87, 5.04, 10.01], [-2.45, 6.4, 10.87], [-2.18, 3.68, 10.87], [-4.95, 3.68, 11.47], [-2.91, 1.36, 11.47], [-3.47, 7.56, 12.33], [-5.09, 5.04, 12.33], [-6.39, 4.6, 13.2], [1.76, 5.48, 13.2], [-2.63, 2.96, 13.81], [-5.24, 2.08, 13.81], [-7.86, 5.04, 14.67], [-3.93, 2.52, 14.67], [-4.08, 3.89, 15.53], [-0.55, 6.2, 15.53], [-1.01, 1.15, 16.14], [-6.85, 3.89, 16.14], [0.46, 5.04, 17.01], [-6.71, 2.52, 17.01], [-2.46, 2.08, 17.87], [-5.4, 2.96, 17.87], [-1.01, 5.48, 18.48], [-3.62, 4.6, 18.48], [-3.93, 2.52, 19.34], [-7.86, 5.04, 19.34], [-2.46, 6.41, 20.19], [-2.17, 3.67, 20.2], [-4.94, 3.69, 20.82], [-2.92, 1.36, 20.82], [-6.7, 2.52, 21.68], [-5.09, 5.05, 21.68], [-6.38, 4.61, 22.57], [1.74, 5.48, 22.58], [-2.6, 2.94, 23.15], [-5.27, 2.12, 23.14], [-2.32, 5.05, 23.99], [-3.94, 2.53, 24.02], [-4.03, 3.94, 24.81], [-0.62, 6.18, 24.82], [-10.19, 5.33, 36.48], [-7.18, 4.83, 36.39], [-7.88, 6.34, 33.91], [-9.49, 3.82, 34.09], [-10.2, 5.34, 31.59], [-7.19, 4.83, 31.59], [-8.27, 6.21, 29.3], [-6.71, 8.73, 29.03], [-10.61, 5.06, 25.94], [-7.6, 4.61, 27.1], [-5.57, 7.35, 36.48], [-2.56, 6.84, 36.39], [-6.49, 3.32, 33.91], [-4.87, 5.84, 34.09], [-5.57, 7.36, 31.59], [-2.57, 6.85, 31.59], [-6.9, 3.05, 29.3], [-5.25, 5.62, 29.02], [-6.13, 7.33, 26.57], [-2.97, 6.76, 26.75], [-4.18, 4.32, 36.48], [-1.17, 3.82, 36.39], [-1.87, 5.34, 33.91], [-3.48, 2.81, 34.09], [-4.18, 4.33, 31.59], [-1.18, 3.83, 31.59], [-2.29, 5.14, 29.21], [-3.92, 2.63, 28.81], [-5.09, 4.94, 25.83], [-1.62, 3.52, 26.78], [-2.79, 1.3, 36.48], [0.22, 0.79, 36.39], [-0.48, 2.31, 33.91], [1.14, 4.83, 34.09], [-2.79, 1.3, 31.59], [0.21, 0.8, 31.59], [-0.89, 2.21, 29.3], [0.7, 4.73, 29.04], [0.53, 5.24, 25.79], [-0.19, 0.72, 27.04], [1.83, 3.31, 36.48], [-8.57, 7.85, 36.39], [-9.27, 9.37, 33.91], [-10.88, 6.85, 34.09], [1.83, 3.32, 31.59], [-8.58, 7.86, 31.59], [-9.73, 9.12, 29.23], [-11.25, 6.6, 29.03], [1.64, 3.12, 26.71], [-9.0, 7.58, 26.81]], "largest_force_eV_per_A": 0.068}, "notes_on_the_results": {"warnings": ["The joined cell has rearranged, moving an atom of Li in LiTl by 1.4 Å, and another search could end elsewhere.", "In the joined cell, through much of the slab of LiTl, some distances between neighbours have changed by about 0.4 Å beyond any strain, so it may no longer have the structure that is named."]}, "run_times": ["structure search with the learned potential PET-MAD and D3 (194 atoms): 555 s on 16 vCPUs (AMD EPYC).", "r²SCAN+rVV10 potentials and edges of a bulk crystal in our DFT code (12 atoms): 5 s on 16 vCPUs (AMD EPYC).", "HSE06 band edges of a bulk crystal in our DFT code (12 atoms): 9 s on 16 vCPUs (AMD EPYC).", "r²SCAN+rVV10 relaxation of a slab in our DFT code, 3 runs (50 to 194 atoms): 80 to 992 s each on 16 vCPUs (Intel Xeon).", "r²SCAN+rVV10 single point of a slab in our DFT code, 3 runs (50 to 194 atoms): 23 to 227 s each on 16 vCPUs (AMD EPYC)."]}